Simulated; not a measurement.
{"formula": "YAl2CmO6", "space_group": "Imm2", "property": "magnetic ground state among collinear orders", "method": {"name": "r²SCAN", "program": "dft", "known_error": "On compounds of Ce, Yb and the actinides in our tests, it told rightly whether a magnet has a net moment or is an antiferromagnet in 29 of 41, and gave moments to 30 of 43 that have no magnetic order."}, "notes": ["The moments are spins alone, and a site's is that within a sphere whose radius is about 0.4 of its atom's shortest bond.", "The values with spin–orbit coupling rest on a further run, with no atom moved and the spins started along c. All the others leave it out.", "Nearly all the compounds of Cm from which the hull is built are copies of like elements' compounds, so a missing competing phase is likelier than usual.", "The gap in r²SCAN is typically 20 to 30% too narrow, by our tests.", "With spin–orbit coupling a gap in r²SCAN is usually too narrow, so it needn't be nearer the real one than the gap without."], "caution": "Some of these results are doubtful; see the notes after them.", "values": {"magnetic_order": "ferromagnetic", "kind_of_order_is_decided_in_this_method": false, "net_moment_μB_per_formula_unit": 7.0, "magnetisation_T": 0.79, "site_moments_μB": {"Cm": 6.37}, "with_spin_orbit": {"sizes_of_spin_moments_μB": {"Cm": 6.2}, "net_spin_moment_μB_per_formula_unit": 6.83}, "without_it_on_the_same_k_points": {"sizes_of_spin_moments_μB": {"Cm": 6.37}, "net_spin_moment_μB_per_formula_unit": 7.0}, "list_of_orders": [{"order": "parallel spins", "energy_meV_per_magnetic_atom": 0}, {"order": "spins opposed in none of the Cm–Cm pairs at 5.25 Å, all at 5.27 Å, none at 5.29 Å and none at 7.46 Å", "energy_meV_per_magnetic_atom": 0.1}, {"order": "spins opposed in all of the Cm–Cm pairs at 5.25 Å, half at 5.27 Å, none at 5.29 Å and 2/3 at 7.46 Å", "energy_meV_per_magnetic_atom": 0.1}, {"order": "spins opposed in all of the Cm–Cm pairs at 5.25 Å, half at 5.27 Å, none at 5.29 Å and all at 7.46 Å", "energy_meV_per_magnetic_atom": 0.1}]}, "structure": {"cell": {"a": 5.25, "b": 7.456, "c": 5.293}, "sites": [["Y", "2a", 0, 0, 0], ["Al", "4d", 0, 0.2504, 0.487], ["Cm", "2b", 0, 0.5, 0.98], ["O", "2a", 0, 0, 0.5722], ["O", "2b", 0, 0.5, 0.416], ["O", "8e", 0.2452, 0.2074, 0.2317]], "relaxed_in": "r²SCAN", "starting_structure": "a guess, made by putting other elements into another crystal's structure, with its cell estimated from like compounds, by learned potentials and a fit to DFT's volumes"}, "ground_state": {"method": "r²SCAN", "program": "dft", "energy_above_hull_meV_per_atom": 19}, "notes_on_the_results": {"notes": ["By their coarse meshes of k-points, the list's energies can be several meV off.", "The lowest orders that were compared lie within 1 meV per magnetic atom of each other, so in this method the crystal would order only below about 10 K, if at all, unless other pairs of spins couple more strongly.", "The magnetic order is undecided, since the lowest states are too close to rank with confidence. One of them has opposed spins and no net moment, and the values are for another. The pairs that O bridges at over 140° are Cm–O–Cm at 5.25 to 5.29 Å (159 to 180°).", "This is the lowest state found from seven collinear starts. The list's distances and energies, per Cm, are from rougher runs with fewer k-points, on the structure relaxed from parallel spins. With the full k-points, and relaxed only where that promised a gain, the best other state lies 0.1 meV per Cm higher. The gap depends on the order: in r²SCAN and on the same k-points, another state, with opposed spins and no net moment, has a gap that is 0.42 eV wider. The list leaves out further states, from +0.2 up."]}}